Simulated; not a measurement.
{"property": "binding of a point defect to a dislocation", "host": "Mo", "host_structure": "bcc", "dislocation": "1/2⟨111⟩ screw dislocation", "burgers_vector": "1/2⟨111⟩, 2.71 Å long", "line": "⟨111⟩", "defect": "interstitial C", "series": ["Interstitials at the 1/2⟨111⟩ screw dislocation in Mo, by defect", "Interstitial C at the dislocations of Mo, by dislocation", "Interstitial C at the 1/2⟨111⟩ screw dislocation in bcc elements, by host"], "definition": "The defect's energy in the perfect crystal less that at its best place found at the core, each over the same cell without it, so that a positive value means attraction. The defect is defined by the atoms added and removed, and may take any shape.", "cell": "A periodic cell of 693 atoms, 8.1 Å long along the line, has two straight dislocations of opposite sign. Each lies 24 Å from the nearest other, and the cell was strained to cancel its mean normal stresses across the line, which leaves shear stresses of up to 0.2 GPa. One dislocation takes the defect.", "method": "Plane-wave PAW DFT in our DFT code, at 0 K, with no vibrations or spin–orbit coupling. Every run has a cutoff of 330 eV (the middle of its fade, and below the program's default for many elements) and Gaussian smearing of 0.25 eV. PBEsol relaxed the structures, at its own lattice. The values in r²SCAN and RPBE are single points on those, scaled to each one's own volume. Each supercell's energy follows our DFT code's search for lower electronic states, magnetic ones included. The reference is a perfect supercell of 216 atoms with the same length along the line. Forces are under 0.02 eV/Å, with the atoms over 11 Å across the line from the defect held, on a 1×1×2 k-mesh that is shifted by a quarter step. Half-shifted meshes of 2×2×6 and 3×3×8 in the two cells, run from the same moments with no new search, change PBEsol's binding by +0.02 eV, which is added to each method's value. They also decide between places within 0.08 eV.", "search": "At the core the learned potential PET-MAD made 82 relaxations, from unlike hollows and other places and from random leaps. DFT relaxed 1 structures: the lowest of those. The perfect crystal was searched likewise, with 1 in DFT.", "known_errors": "This kind of calculation narrowly missed its check against measurements. r²SCAN gave 9 of 13 bindings within a factor of 1.5 (median error 18%), while H in Al, N in Fe, O in Ta and Ag in Al were 36 to 70% too weak. Differences between like cases had 13 of 16 signs right, but a median error of 53%, where 50% was allowed. That covers only the hosts Al, Fe, Ni, Cu, Ag, Ta and W. In a test with embedded-atom potentials, this cell bound a vacancy 0% more strongly in W and 6% more strongly in Fe than a cell over twice as wide. In 5 DFT repeats, a line at least half as long again changed the binding by 0.015 eV (3%) on average. In 11 random cases, a search twice as wide and from another seed changed none by over 0.03 eV (3%). On nine bindings in Al, Cu, Mo and W, eight of them in smaller cells, r²SCAN in VASP differed by 0.012 eV (2%) on average, and by at most 0.035 eV (9%). On 27 in Al, Nb and Ta it differed by 0.029 eV (4%) on average, and most for Fe, whose moments differed too: by 0.12 eV (14%) in Ta, and by 0.23 eV in Nb, where our DFT code found no binding. In 58 tests of r²SCAN, PBEsol and RPBE on small cells, these settings gave forces within 0.5% of those at 600 eV with the default cores.", "binding_energy_eV": {"PBEsol": 1.4, "r²SCAN": 1.34, "RPBE": 1.26}, "agreement": "All find attraction. They span 0.14 eV, or 10% of their mean size.", "structures_in_PBEsol": {"about": "Of the main states. Atoms are given in Å from the guest, with z along the line, and at the core y normal to {110}. The crystal's nearest neighbours are 2.71 Å apart. An interstitial's clean site is the six nearest atoms of the clean cell. A Löwdin charge depends on its basis, and suits only a comparison of the two places.", "clean_core": {"atoms_unlike_the_crystal's_by_common_neighbour_analysis_in_2.71_ang_of_line": {"other": 3}}, "at_the_core": {"ang_from_the_core's_middle": 1.4, "clean_site's_Voronoi_volume_percent_over_the_crystal's": 2.8, "nearest_atoms": "6 Mo at 2.10–2.17 Å", "host_atoms_that_moved_over_0.3_bonds": 0, "Lowdin_charge_e": -0.73, "moment_added_to_the_cell_muB": 0.0, "atoms": ["C 0.00 0.00 0.00", "Mo 1.48 0.80 1.26", "Mo -1.48 0.80 -1.26", "Mo 0.05 -1.62 1.40", "Mo -0.06 -1.63 -1.40", "Mo 1.33 0.71 -1.55", "Mo -1.33 0.72 1.55", "Mo 0.00 2.97 0.00", "Mo 2.61 -1.54 -0.07", "Mo -2.62 -1.54 0.07", "Mo 2.61 2.97 0.51", "Mo -2.61 2.97 -0.50", "Mo 3.88 0.69 -0.67", "Mo -3.88 0.70 0.67", "Mo 1.30 -3.75 0.57", "Mo -1.31 -3.75 -0.57", "Mo 0.00 2.97 -2.71", "Mo 0.00 2.97 2.71", "Mo 2.63 -1.53 2.65", "Mo -2.63 -1.53 -2.65"]}, "in_the_perfect_crystal": {"nearest_atoms": "6 Mo at 1.95–2.15 Å", "host_atoms_that_moved_over_0.3_bonds": 0, "Lowdin_charge_e": -0.71, "moment_added_to_the_cell_muB": 0.0, "atoms": ["C 0.00 0.00 0.00", "Mo 0.79 1.38 1.13", "Mo -0.79 -1.38 -1.13", "Mo 0.63 1.09 -1.74", "Mo -0.63 -1.08 1.74", "Mo -1.86 1.08 0.00", "Mo 1.86 -1.08 0.00", "Mo -1.93 1.09 -2.72", "Mo 1.93 -1.09 2.72", "Mo 1.91 -1.13 -2.72", "Mo -1.91 1.13 2.72", "Mo -3.21 -1.13 0.87", "Mo 3.21 1.13 -0.87", "Mo 0.63 -3.35 0.87", "Mo -0.63 3.35 -0.87", "Mo -0.65 -1.12 -3.69", "Mo 0.65 1.12 3.69", "Mo -3.26 -1.13 -1.85", "Mo 0.65 -3.38 -1.85", "Mo 3.26 1.13 1.85", "Mo -0.65 3.38 1.85", "Mo -1.96 -3.39 -0.01", "Mo 1.96 3.39 0.01"]}}, "run_times": ["PBEsol relaxation of the host alone in the dipole's cell, with a search for lower electronic states, in our DFT code (693 atoms): 229 s on one H100.", "a search of a defect's sites and shapes, with the learned potential PET-MAD, 2 runs (216 to 693 atoms): 242 to 404 s each on 16 vCPUs (AMD EPYC, Intel Xeon).", "PBEsol relaxation of the defect in the dipole's cell, with a search for lower electronic states, in our DFT code (694 atoms): 223 s on one H200.", "PBEsol single point of the host alone in the dipole's cell, on a finer mesh, in our DFT code (693 atoms): 78 s on one H200.", "PBEsol single point of the defect in the dipole's cell, on a finer mesh, in our DFT code (694 atoms): 88 s on one H200.", "r²SCAN single point of the defect in the dipole's cell, with a search for lower electronic states, in our DFT code (694 atoms): 332 s on one H200.", "r²SCAN single point of the host alone in the dipole's cell, with a search for lower electronic states, in our DFT code (693 atoms): 332 s on one H200.", "RPBE single point of the defect in the dipole's cell, with a search for lower electronic states, in our DFT code (694 atoms): 181 s on one H200.", "RPBE single point of the host alone in the dipole's cell, with a search for lower electronic states, in our DFT code (693 atoms): 180 s on one H200.", "PBEsol relaxation of the host alone in the perfect supercell, with a search for lower electronic states, in our DFT code (216 atoms): 694 s on 16 vCPUs (AMD EPYC).", "PBEsol relaxation of the defect in the perfect supercell, with a search for lower electronic states, in our DFT code (217 atoms): 846 s on 16 vCPUs (AMD EPYC).", "PBEsol single point of the host alone in the perfect supercell, on a finer mesh, in our DFT code (216 atoms): 24 s on one H100.", "PBEsol single point of the defect in the perfect supercell, on a finer mesh, in our DFT code (217 atoms): 28 s on one H200.", "r²SCAN single point of the defect in the perfect supercell, with a search for lower electronic states, in our DFT code (217 atoms): 1,231 s on 16 vCPUs (AMD EPYC).", "r²SCAN single point of the host alone in the perfect supercell, with a search for lower electronic states, in our DFT code (216 atoms): 1,395 s on 16 vCPUs (AMD EPYC).", "RPBE single point of the defect in the perfect supercell, with a search for lower electronic states, in our DFT code (217 atoms): 726 s on 16 vCPUs (AMD EPYC).", "RPBE single point of the host alone in the perfect supercell, with a search for lower electronic states, in our DFT code (216 atoms): 748 s on 16 vCPUs (AMD EPYC)."]}